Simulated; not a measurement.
{"formula": "TaFe2Pt9", "space_group": "P4/mmm", "property": "magnetic ground state among collinear orders", "method": {"name": "r²SCAN", "program": "dft", "known_error": "On metals of V to Ni other than oxides and halides in our tests, it told rightly whether a magnet has a net moment or is an antiferromagnet in 82 of 96, made strong magnets' net moments 14% too large on average, and gave moments to 13 of 22 that have no magnetic order. Its competing phases and elements may have used any of our builds. Put on one zero, their energies agreed within 0.13 meV per atom in nine of ten, but about one magnetic run in fifty ended in another state."}, "notes": ["The moments are spins alone, and a site's is that within a sphere whose radius is about 0.4 of its atom's shortest bond.", "The values with spin–orbit coupling rest on a further run, with no atom moved and the spins started along c. All the others leave it out.", "Plain r²SCAN's moments in the antiferromagnetic metals that we tested were about right where the measured ones are large, but 1 to 2 μB too high where those are about 2 μB or less. Plain r²SCAN also gives moments, small or large, to many metals that have no magnetic order."], "caution": "Some of these results are doubtful; see the notes after them.", "structure": {"cell": {"a": 3.919, "c": 11.722}, "sites": [["Ta", "1a", 0, 0, 0], ["Fe", "2g", 0, 0, 0.3413], ["Pt", "1c", 0.5, 0.5, 0], ["Pt", "2e", 0, 0.5, 0.5], ["Pt", "2h", 0.5, 0.5, 0.3338], ["Pt", "4i", 0, 0.5, 0.1667]], "relaxed_in": "r²SCAN", "starting_structure": "a guess, made by putting other elements into a known structure and scaling its cell"}, "values": {"magnetic_order": "antiferromagnetic", "kind_of_order_is_decided_in_this_method": true, "net_moment_μB_per_formula_unit": 0.0, "site_moments_μB": {"Fe": [3.61, -3.61]}, "with_spin_orbit": {"sizes_of_spin_moments_μB": {"Fe": 3.6}}, "without_it_on_the_same_k_points": {"sizes_of_spin_moments_μB": {"Fe": 3.61}}, "list_of_orders": [{"order": "the ground state's order (spins opposed in all of the Fe–Fe pairs at 3.75 Å, half at 3.92 Å and none at 7.97 Å)", "energy_meV_per_magnetic_atom": -68}, {"order": "spins opposed in all of the Fe–Fe pairs at 3.75 Å, half at 3.92 Å and all at 7.97 Å", "energy_meV_per_magnetic_atom": -65}, {"order": "spins opposed in none of the Fe–Fe pairs at 3.75 Å, half at 3.92 Å and none at 7.97 Å", "energy_meV_per_magnetic_atom": -62}, {"order": "spins opposed in none of the Fe–Fe pairs at 3.75 Å, half at 3.92 Å and all at 7.97 Å", "energy_meV_per_magnetic_atom": -62}, {"order": "parallel spins", "energy_meV_per_magnetic_atom": 0}]}, "ground_state": {"method": "r²SCAN", "program": "dft", "energy_above_hull_meV_per_atom": 0}, "notes_on_the_results": {"notes": ["By their coarse meshes of k-points, the list's energies can be several meV off.", "Spins are opposed in all of the Fe–Fe pairs at 3.72 Å and in half at 3.92 Å. The spins form (101) layers 1.2 to 2.5 Å apart, two up and two down.", "This is the lowest state found from 14 collinear starts. The list's distances and energies, per Fe, are from rougher runs with fewer k-points, on the structure relaxed from parallel spins. With the two compared states relaxed and with the full k-points, this state lies 79 meV per Fe below parallel spins. The list leaves out further states, from −48 up."]}}